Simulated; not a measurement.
{"formula": "EuSbBS4", "space_group": "Pnma", "property": "Bader charges", "method": {"name": "r²SCAN, with Bader's analysis of the density", "program": "our DFT code", "known_error": "In our tests on over 100 crystals, our DFT code's and VASP's mean charges of an element differed by 0.01 e in the median, and by about 0.3 e at most, in perchlorates, where our DFT code's match a calculation with all the electrons."}, "notes": ["Sites are numbered by element in the order of the structure's list, and are given only where an element's atoms differ by 0.05 e or more.", "A Bader charge is not an oxidation state: in a salt it's usually smaller, and in an alloy it also counts how the atoms share the space.", "Our own script averages the atoms' charges, and gives any maximum of the density on a bond between two like atoms of a non-metal or metalloid to those atoms.", "The values leave out spin–orbit coupling.", "The remaining notes are on the crystal's structure and ground state.", "r²SCAN can make the volume of a compound of divalent Eu 5% too small.", "r²SCAN puts europium's filled 4f states too high, so the real gap may be much wider than r²SCAN's.", "The ground state's two gaps alone don't show whether spin–orbit coupling has inverted the bands.", "With spin–orbit coupling a gap in r²SCAN is usually too narrow, unless the bands are inverted, so it needn't be nearer the real one than the gap without.", "r²SCAN can choose the wrong magnetic order, or give one to a crystal that really has none."], "values": {"mean_charges_e": {"Eu": 1.57, "Sb": 1.23, "B": 1.79, "S": -1.15}, "charges_of_unlike_sites_e": {"S1": -1.27, "S2": -1.06, "S3": -1.13}, "mean_basin_volumes_Å3": {"Eu": 20.9, "Sb": 25.1, "B": 3.9, "S": 28.2}}, "structure": {"cell": {"a": 9.33, "b": 6.182, "c": 11.283}, "sites": [["Eu", "4c", 0.0056, 0.25, 0.166], ["Sb", "4c", 0.1922, 0.25, 0.5494], ["B", "4c", 0.3084, 0.25, 0.9517], ["S", "4c", 0.3157, 0.25, 0.1105], ["S", "4c", 0.444, 0.25, 0.5915], ["S", "8d", 0.1989, 0.0015, 0.3697]], "relaxed_in": "r²SCAN", "starting_structure": "a guess, made by putting other elements into another crystal's structure, and relaxing or resizing it with learned potentials"}, "ground_state": {"method": "r²SCAN", "program": "our DFT code", "energy_above_hull_meV_per_atom": 4, "magnetic_order": "ferromagnetic"}, "run_times": {"this_property": ["Our DFT code, r²SCAN single point with Bader charges (28 atoms, 64 k-points, spin-polarised): 1.9 min on 16 vCPUs (Intel Xeon)."]}}